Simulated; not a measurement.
{"film": "amorphous In–Ga oxide (In:Ga = 1:1)", "defect": "one F in place of an O", "series": "F atoms in place of O in amorphous In–Ga oxide (In:Ga = 1:1), from site to site", "method": "Plane-wave PAW DFT in our DFT code, at the one k-point (¼, ¼, ¼) and at the film's own fixed lattice. r²SCAN found the structures, with the middle of a smooth cutoff at 330 eV in the searches and then at 540 eV. HSE06, DD-PBE0 and HISS are single points at those structures, at 510 eV. DD-PBE0 has 1/ε∞ = 0.275 of exact exchange, by the film's calculated ε∞, and HISS is a double range-separated hybrid. An even number of electrons was relaxed without spin, and then tested for a lower magnetic state in r²SCAN, but not in the hybrids. \"HSE06, relaxed\" is no single point, but has each structure converged again in HSE06. At each charge DFT relaxed starting structures about the site. Where a first round of those gave a form of the wanted sort, with an even number of electrons, a learned potential proposed more. The lowest form of that sort was taken, which needn't be the lowest in the cell. Where hops were searched, it then settled, step by step, into any lower minimum that it reaches with its charge kept, either over less than 0.2 eV or, if that minimum is no hop away, by a way no higher than its lowest hop. The film wasn't annealed about it. At +1 it's the ion F⁻ at the chosen O's site, or within 2.5 Å of it. At −1, r²SCAN searched for a form that traps two further electrons on metals, of which one lies within 4.2 Å of that site or of the ion. Where there is none, or the level (+1/−1) lies over the conduction edge, it's a shallow donor as far as this search shows, and any such trap is at most metastable. Its starts had the ion at or beside its site, so that form and level are for an ion that has had no time to diffuse away. Parting into a neutral vacancy and a distant ion is often lower, and is estimated apart, where both were calculated. That adds the vacancy's formation energy to that of the added ion that is its cell's lowest in r²SCAN, with no interaction or barrier. Charge 0 wasn't searched, since all three traps of one electron that we tested gave it to the band in a larger cell. A hop moves the defect by over 1.5 Å, or changes which anions are bonded to each other. It keeps its charge all the way, and in r²SCAN has a barrier back of at least 0.15 eV. Ways on which the charge leaves for a band weren't aimed at, and don't count. A move of under 2.5 Å counts only if the ion both loses a metal and gains one. Changing places with an O was hardly searched. A hop may only cross the void that it's in, and leaving that can take several times as much, so the lowest doesn't show how mobile it is. Its hops were aimed at places between the film's atoms. Most leave its own site vacant, though an O may move in. Those by way of a second vacancy, which may be far lower, weren't searched. A hop's barrier is r²SCAN's highest saddle over the start, with no zero-point energy or correction for images. Where it has several, those within 0.1 eV of that one were tested too, and some lower ones, as where its prefactor is large. Its rate adds the waiting time over any of them that lengthens the wait by a quarter or more in some method. An untested one may still be the slowest. A rate is along that one way, and counts no time in any minimum but the start. A hop's end may fall further. A single hop may be undone, so these aren't the activation energies of diffusion. Climbing-image nudged elastic bands (NEBs) ran towards the likeliest neighbouring minima. A saddle was sought at each hump, and any that converged was relaxed down both sides, until saddles, or NEBs with no hump, joined the two ends, or a few rounds had run. The lowest hops found are given, with each sort of end in turn. Rates are from harmonic transition-state theory with quantum modes and no thermal expansion, times Skodje and Truhlar's tunnelling factor for a parabolic barrier. A prefactor is one saddle's rate divided by exp(−barrier/kT), so it includes the zero-point energy, which the barrier leaves out. Every method's rate has r²SCAN's prefactor, in which any other mode within 15 cm⁻¹ of zero counts as 15. The modes are the whole cell's, at the lower cutoff. Structures and charges are r²SCAN's. A way that was still unjoined after a few rounds of NEBs was dropped, unless those put it under every joined hop, in which case more were run. In, Ga and Zn count as bonded to O, F or N within 2.65, 2.35 and 2.5 Å, and to Cl within 0.35 more. Two anions are bonded within 2.1 Å, or 2.3 with Cl. A metal's count of O leaves out an added O₂. Its bond to O is broken or made if it passes that length by 0.15 Å on both sides.", "film's_making": "The film is modelled by 8 cubic, periodic and stoichiometric cells of 180 atoms, with no surface and no hydrogen of their own. A learned potential cooled each from a melt, at 10 K/ps from 1,900 to 700 K, at no pressure. r²SCAN relaxed the cells to zero pressure, though a cube keeps a shear stress of about 1 GPa, and aged them: it put a vacancy (neutral, and +2) or a proton at each O, or a hydride beside each metal atom, relaxed, undid that and relaxed again, and kept any form that was over 0.04 eV lower with no O–O or metal–metal bond. A wider search can still find lower ones. A sputtered or ALD film isn't made so, and its structure may differ.", "known_errors": "At 14 sites of seven such defects in two compositions, r²SCAN's search was repeated with about twice the starts and paths. Two, of F and Cl in an O's place, found lower starts and hadn't ended. Of the others' 14 lowest barriers, eight stayed within 0.05 eV, and six fell, by 3 to 23%, so a lower hop is often missed. Converged again in cells four times as large, in r²SCAN at the lower cutoff, 13 barriers moved by 0.06 eV (root mean square; 4% of their mean), and one of them by about 20%. Another, which moves 26 atoms, didn't converge there. At the same structures, 94 r²SCAN barriers, none of them O₂'s, differed in VASP by 0.05 eV (root mean square; 4% of their mean), and the oxide ion's by 9%. Against the RPA at the same structures, 131 barriers of F, Cl, N₂ and the oxide ion differed by 8% in r²SCAN, 4% in HSE06, 5% in DD-PBE0 and 14% in HISS (root mean squares, over their mean of 1.3 eV). These defects' prefactors weren't tested, and nor was the harmonic approximation.", "lab_check": "We know of no measured barrier or rate that is surely this defect's, so these values are unchecked.", "cell": {"atoms": "In36 Ga36 O108", "side_Å": 13.23, "film's_density_g/cm³": 6.02}, "site": "cell 6, site 79 (In3Ga), an O that was chosen at random, apart from its cell's others", "charges": [{"charge": "+1", "start": {"it_is": "a fluoride ion", "its_anions": [{"atom": "F", "its_metals_(and_how_many_O_each_has)": "In at 2.18 Å (4 O), In at 2.27 Å (4 O), In at 2.30 Å (4 O)", "Bader_charge_e": -0.8}]}, "search": "18 relaxations at neighbouring places, 11 NEBs and 11 saddles, some of which may be the same", "hops": [{"hop": "F moves to another place", "its_move_Å": 3.35, "its_metals": {"kept": "In", "lost": "In2", "gained": "In"}, "from_its_site_at_the_start_and_the_end_Å": [0.4, 3.1], "an_O_ends_within_1_Å_of_where_it_was": true, "saddles_on_the_way": 2, "film's_change": {"furthest_move": "F by 3.35 Å", "move_over_0.5_Å": "1 F, 5 O, 1 Ga and 1 In", "bonds_broken": "1 In–O and 3 Ga–O", "bonds_made": "6 In–O and 1 Ga–O"}, "saddle": {"its_unstable_mode_moves_most": "O", "its_anions": [{"atom": "F", "its_metals_(and_how_many_O_each_has)": "In at 2.12 Å (4 O), In at 2.19 Å (4 O), Ga at 2.29 Å (4 O)", "Bader_charge_e": -0.8}], "moving_O's_metals": "Ga at 1.90 Å (4 O), In at 2.07 Å (4 O), In at 2.37 Å (6 O)", "atoms_within_3.5_Å_of_the_moving_O_xyz": "O 0.00 0.00 0.00; Ga 0.95 -0.10 1.64; In 1.40 0.01 -1.52; In -2.07 -0.30 1.10; F 2.48 0.83 0.20; O -0.60 -0.24 2.61; O -1.74 1.85 1.25; O -2.80 -0.13 -0.89; In -0.85 2.84 -0.33; In -1.55 -0.57 -2.53; O 0.12 0.61 -2.98; O 2.17 -1.50 1.84; O 1.56 1.40 2.58; O -0.09 -2.20 -2.51", "imaginary_wavenumber_cm⁻¹": 52}, "end": {"it_is": "a fluoride ion", "its_anions": [{"atom": "F", "its_metals_(and_how_many_O_each_has)": "In at 2.13 Å (5 O), In at 2.30 Å (4 O)", "Bader_charge_e": -0.81}]}, "end_over_the_start_eV": {"r²SCAN": -0.08, "HSE06": -0.04, "DD-PBE0": -0.07, "HISS": -0.17, "HSE06, relaxed": -0.04}, "barrier_eV": {"r²SCAN": 0.81, "HSE06": 0.75, "DD-PBE0": 0.73, "HISS": 0.66, "HSE06, relaxed": 0.73}, "barrier's_range_across_methods": {"eV": 0.15, "percent_of_their_mean": 20}, "zero-point_change_eV": 0.02, "rates": {"100 °C": {"prefactor_THz": 3.0, "log10_of_the_rate_per_second": {"r²SCAN": 1.6, "HSE06": 2.4, "DD-PBE0": 2.6, "HISS": 3.6, "HSE06, relaxed": 2.6}, "range_in_decades": 2.0}, "250 °C": {"prefactor_THz": 3.6, "log10_of_the_rate_per_second": {"r²SCAN": 4.8, "HSE06": 5.3, "DD-PBE0": 5.5, "HISS": 6.2, "HSE06, relaxed": 5.5}, "range_in_decades": 1.4}, "400 °C": {"prefactor_THz": 3.8, "log10_of_the_rate_per_second": {"r²SCAN": 6.5, "HSE06": 7.0, "DD-PBE0": 7.1, "HISS": 7.6, "HSE06, relaxed": 7.1}, "range_in_decades": 1.1}}}], "barriers_of_the_other_hops_that_were_found,_in_r²SCAN_at_the_lower_cutoff_eV": [1.38, 2.13, 3.01], "notes": ["r²SCAN's search also met a minimum 0.55 eV under the start, with the defect 3.1 Å away and 2 of the atoms moved by over 0.5 Å."]}], "note_on_the_runs": "A run of rough relaxations has up to four, with the time of all and the steps of the longest.", "run_times": ["rough r²SCAN relaxations of a search, in our DFT code, 5 runs (180 atoms): 551 to 1,253 s each on 4 vCPUs (AMD EPYC, Intel Xeon).", "rough r²SCAN bands, with their saddles and descents, in our DFT code, 11 runs (180 atoms): 649 to 6,510 s each on 4 vCPUs (AMD EPYC, Intel Xeon).", "r²SCAN saddle search and single point, in our DFT code (180 atoms): 548 s on 8 vCPUs (Intel Xeon).", "single points in HSE06, DD-PBE0, HISS, with the search for lower states, in our DFT code, 2 runs (180 atoms): 43 to 45 s each on one H100.", "HSE06 saddle search and single point, in our DFT code (180 atoms): 47 s on one H100.", "r²SCAN relaxation and single point, in our DFT code (180 atoms): 214 s on 8 vCPUs (AMD EPYC).", "HSE06 relaxation and single point, in our DFT code (180 atoms): 24 s on one H100.", "the whole cell's rough r²SCAN force constants, by finite differences, in our DFT code, 2 runs (180 atoms): 251 to 254 s each on one H100."]}